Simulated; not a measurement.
{"property": "how strain changes a point defect's energies", "host": "zinc-blende ZnSe", "formula": "ZnSe", "defect": "As on a site of Se", "symbol": "As_Se", "method": "Plane-wave PAW DFT, in a supercell of 256 sites with one k-point away from Γ, Gaussian smearing of 0.01 eV and no symmetry, at 0 K and without vibrations, dispersion or spin–orbit coupling. Each charge starts from its own lowest site, structure and spin, which a search of many sites, rebonded shapes and random moves had found in r²SCAN and HSE06, without strain. Other low shapes or spins were tried again here, and any that came lower was taken. HSE06 relaxed the atoms to 0.005 eV/Å without strain, and to 0.01 at each strain of the series. DD-r²SCAN and r²SCAN each moved the atoms again, without strain. Each method has its own lattice and elastic constants, and its cutoff's middle is 390 eV in HSE06, 450 eV in DD-r²SCAN and 450 eV in r²SCAN. DD-r²SCAN is a dielectric-dependent global hybrid on r²SCAN, whose 15.6% of exact exchange is the inverse of r²SCAN's optical permittivity. G₀W₀ gives only the slope of the host's gap, on r²SCAN's orbitals and lattice and among 6×6×6 k-points. Each relaxed cell was searched for lower electronic states, with an open shell's net spin held. A strained one starts from the unstrained structure and magnetic order, so another form may come lower under strain. Dipoles come from the stress less the perfect supercell's, averaged over the defect's own symmetry. Charged formation energies have Kumagai and Oba's correction, with r²SCAN's static permittivity and its slope in the strain. Their dipoles take the band edge's own slope, in place of the program's estimated offset.", "known_error": "Against measurements, and as a share of their mean size, HSE06 missed the volumes of 12 dopants in Si, Ge, GaAs and diamond by 20% on average, the pressure shifts of 16 levels in Si, Ge, GaAs and InP by 19%, and the traceless dipoles of 6 defects in Si and diamond by 26%, with every clear sign right. Most of those levels' shifts are largely the band's own. No other host was checked, and so no oxide or nitride.", "definitions": "Strain and stress are positive in tension. The conventional cell's a lies along x and its b in the plane of x and y, and tensors are listed as xx, yy, zz, yz, xz and xy. The elastic dipole is minus the formation energy's slope in the strain, with the atoms' chemical potentials fixed. The relaxation volume is that energy's slope in the pressure, where 1 Å³ is 6.24 meV/GPa. It's the crystal's change of volume at a fixed number of sites. An atom's listed neighbours are only its nearest, and may leave out bonds that are over about a tenth longer. A charged defect's values depend on where its electrons go, and have the Fermi level tied to the valence band's top unless they name the conduction band. Where a strain splits either edge, dipoles and slopes take its mean, while the series takes the highest valence state and the lowest conduction one. Under biaxial strain the crystal is a film on the named plane with a free face, and under uniaxial stress a bar along the named direction with free sides, both by linear elasticity. Slopes are for the printed orientation under each equivalent plane or direction. The series takes at each sign the one that lowers the energy most, as if the defect could turn. Each charge is oriented and turned by itself, so the difference of two charges' printed slopes needn't be a level's.", "notes": ["At the charge +1: Another spin lay close in the search, so the spin is uncertain."], "host_crystal": {"space_group": "F-43m", "a_b_c_Å": {"HSE06": [5.701, 5.701, 5.701], "DD-r²SCAN": [5.664, 5.664, 5.664], "r²SCAN": [5.667, 5.667, 5.667]}, "volume_per_atom_Å3": {"HSE06": 23.16, "DD-r²SCAN": 22.71, "r²SCAN": 22.74}, "bulk_modulus_GPa": {"HSE06": 62, "DD-r²SCAN": 67, "r²SCAN": 65}, "elastic_constants_in_HSE06_GPa": {"C11": 87, "C12": 50, "C44": 40}, "band_gap_eV": {"HSE06": 2.34, "DD-r²SCAN": 2.82, "r²SCAN": 1.88}, "gap_under_pressure_meV_per_GPa": {"HSE06": 72.1, "DD-r²SCAN": 69.9, "r²SCAN": 65.6, "G₀W₀": 77.5}, "dipole_to_add_per_unit_charge_for_the_conduction_band_in_HSE06_eV": [4.5, 4.5, 4.5, 0.0, 0.0, 0.0]}, "states": [{"charge": 1, "net_spin_μB": 0, "structure_in_HSE06": {"point_group_within_0.04_Å": "m", "in_words": "One As has 3 Zn at 2.39 to 2.45 Å and 1 Se at 2.51 Å, and lies 0.79 Å from a site of Se, which in the perfect crystal has 4 neighbours at a mean 2.47 Å. The host's other largest moves are Se by 0.81 Å, Zn by 0.55 Å, Zn by 0.51 Å and Zn by 0.50 Å.", "nearest_atoms_Å": ["As 0.00 0.00 0.00", "Zn -2.18 0.70 0.70", "Zn 1.22 1.01 -1.87", "Zn 1.22 -1.87 1.01", "Se 0.00 1.78 1.78", "Zn -2.04 -2.23 -2.23", "Zn -2.03 4.02 4.02"]}, "Bader_charges_and_volumes_in_HSE06": "As -0.43 e and 30.0 Å³; the perfect host's Se -0.86 e and 31.6 Å³; the perfect host's Zn +0.86 e and 14.7 Å³", "elastic_dipole_eV": {"HSE06": [11.4, 5.9, 5.9, -2.9, 0.2, 0.2], "DD-r²SCAN": [11.4, 5.8, 5.8, -3.5, 0.1, 0.1], "r²SCAN": [11.0, 5.5, 5.5, -3.5, 0.1, 0.1]}, "relaxation_volume_Å3": {"HSE06": 19.9, "DD-r²SCAN": 18.3, "r²SCAN": 18.0}, "relaxation_volume_with_the_Fermi_level_at_the_conduction_band_Å3": {"HSE06": 31.5, "DD-r²SCAN": 29.5, "r²SCAN": 28.5}, "slopes_of_the_formation_energy": {"meV_per_%_of_biaxial_strain": {"(0 0 1), (0 1 0)": {"HSE06": -105, "DD-r²SCAN": -104, "r²SCAN": -100}, "(1 0 0)": {"HSE06": 12, "DD-r²SCAN": 19, "r²SCAN": 19}}, "meV_per_%_of_strain_under_uniaxial_stress": {"[1 1 0], [1 0 1]": {"HSE06": -54, "DD-r²SCAN": -54, "r²SCAN": -52}, "[1 -1 0], [1 0 -1]": {"HSE06": -51, "DD-r²SCAN": -51, "r²SCAN": -50}, "[0 1 1]": {"HSE06": 35, "DD-r²SCAN": 44, "r²SCAN": 44}, "[0 1 -1]": {"HSE06": -23, "DD-r²SCAN": -25, "r²SCAN": -25}}}}, {"charge": 0, "net_spin_μB": 1, "structure_in_HSE06": {"point_group_within_0.04_Å": "3m", "in_words": "One As has 3 Zn at 2.42 Å and 1 Zn at 2.68 Å, and lies on a site of Se, which in the perfect crystal has 4 neighbours at a mean 2.47 Å. The largest moments, in μB, are 0.49 on As and 0.12 on Zn.", "nearest_atoms_Å": ["As 0.00 0.00 0.00", "Zn 1.33 1.52 -1.33", "Zn 1.33 -1.33 1.52", "Zn -1.53 -1.33 -1.33", "Zn -1.55 1.54 1.55"]}, "Bader_charges_and_volumes_in_HSE06": "As -0.65 e and 31.2 Å³", "elastic_dipole_eV": {"HSE06": [0.9, 0.9, 0.9, -1.3, 1.3, 1.3], "DD-r²SCAN": [0.8, 0.8, 0.8, -1.4, 1.4, 1.4], "r²SCAN": [0.1, 0.1, 0.1, -1.5, 1.5, 1.5]}, "relaxation_volume_Å3": {"HSE06": 2.2, "DD-r²SCAN": 1.8, "r²SCAN": 0.3}, "slopes_of_the_formation_energy": {"meV_per_%_of_biaxial_strain": {"(0 0 1), (0 1 0), (1 0 0)": {"HSE06": -7, "DD-r²SCAN": -6, "r²SCAN": -1}}, "meV_per_%_of_strain_under_uniaxial_stress": {"[1 1 0], [0 1 -1], [1 0 1]": {"HSE06": -17, "DD-r²SCAN": -17, "r²SCAN": -16}, "[1 -1 0], [1 0 -1], [0 1 1]": {"HSE06": 9, "DD-r²SCAN": 11, "r²SCAN": 15}}}}, {"charge": -1, "net_spin_μB": 0, "structure_in_HSE06": {"point_group_within_0.04_Å": "-43m", "in_words": "One As has 4 Zn at 2.37 Å, and lies on a site of Se, which in the perfect crystal has 4 neighbours at a mean 2.47 Å.", "nearest_atoms_Å": ["As 0.00 0.00 0.00", "Zn 1.37 1.37 -1.37", "Zn 1.37 -1.37 1.37", "Zn -1.37 1.37 1.37", "Zn -1.37 -1.37 -1.37"]}, "Bader_charges_and_volumes_in_HSE06": "As -0.84 e and 30.2 Å³", "elastic_dipole_eV": {"HSE06": [0.2, 0.2, 0.2, 0.0, 0.0, 0.0], "DD-r²SCAN": [0.1, 0.1, 0.1, 0.0, 0.0, 0.0], "r²SCAN": [-0.1, -0.1, -0.1, 0.0, 0.0, 0.0]}, "relaxation_volume_Å3": {"HSE06": 0.6, "DD-r²SCAN": 0.2, "r²SCAN": -0.1}, "relaxation_volume_with_the_Fermi_level_at_the_conduction_band_Å3": {"HSE06": -10.9, "DD-r²SCAN": -11.0, "r²SCAN": -10.7}, "slopes_of_the_formation_energy": {"meV_per_%_of_biaxial_strain": {"(0 0 1), (0 1 0), (1 0 0)": {"HSE06": -2, "DD-r²SCAN": -1, "r²SCAN": 0}}, "meV_per_%_of_strain_under_uniaxial_stress": {"[1 1 0], [1 -1 0], [1 0 -1], [0 1 1], [0 1 -1], [1 0 1]": {"HSE06": -1, "DD-r²SCAN": 0, "r²SCAN": 0}}}}], "levels": [{"transition": "(+1/0)", "notes": ["In r²SCAN it lies outside the gap."], "above_the_valence_band_eV": {"HSE06": 0.33, "DD-r²SCAN": 0.23, "r²SCAN": -0.35}, "growth_of_its_distance_from_the_valence_band_meV_per_GPa": {"HSE06": -110, "DD-r²SCAN": -103, "r²SCAN": -110}, "growth_of_its_distance_from_the_conduction_band_meV_per_GPa": {"HSE06": 183, "DD-r²SCAN": 173, "r²SCAN": 176}}, {"transition": "(0/-1)", "above_the_valence_band_eV": {"HSE06": 0.58, "DD-r²SCAN": 0.71, "r²SCAN": 0.29}, "growth_of_its_distance_from_the_valence_band_meV_per_GPa": {"HSE06": -10, "DD-r²SCAN": -10, "r²SCAN": -3}, "growth_of_its_distance_from_the_conduction_band_meV_per_GPa": {"HSE06": 82, "DD-r²SCAN": 80, "r²SCAN": 69}}], "agreement_of_the_methods": "Each of the defect's volumes and slopes has 3 methods. Of the 16 that aren't close to zero, they agree on every sign, and their range is a median 8% of the largest size. They agree on the order of the charges' volumes.", "series_in_HSE06": {"hydrostatic_pressure": {"volume_change_%": [-1.5, 0.0, 1.5], "pressure_GPa": [0.97, 0.0, -0.9], "band_gap_eV": [2.405, 2.338, 2.271], "charge_+1": {"change_in_formation_energy_meV": [114, 0, -118], "the_same_at_the_conduction_band_meV": [182, 0, -185], "mean_distance_from_As_to_its_3_nearest_Zn_Å": [2.422, 2.431, 2.44]}, "charge_0": {"change_in_formation_energy_meV": [12, 0, -14], "mean_distance_from_As_to_its_4_nearest_Zn_Å": [2.468, 2.485, 2.502]}, "charge_-1": {"change_in_formation_energy_meV": [3, 0, -4], "mean_distance_from_As_to_its_4_nearest_Zn_Å": [2.364, 2.373, 2.383]}, "(+1/0)_above_the_valence_band_eV": [0.225, 0.328, 0.432], "(0/-1)_above_the_valence_band_eV": [0.573, 0.582, 0.591]}, "biaxial_strain_on_(0 0 1)_unless_another_is_named": {"strain_%": [-2.0, -1.0, 0.0, 1.0, 2.0], "stress_GPa": [-1.68, -0.82, 0.0, 0.77, 1.49], "volume_change_per_unit_strain": 0.85, "band_gap_eV": [2.349, 2.346, 2.338, 2.247, 2.16], "rise_of_the_valence_top_beyond_its_mean_slope_meV": [60, 28, 0, 51, 98], "what_spin–orbit_coupling_would_add_to_that_rise_meV": [1, 0, 0, -23, -39], "charge_+1": {"plane": ["(1 0 0)", "(1 0 0)", null, "(0 0 1)", "(0 0 1)"], "change_in_formation_energy_meV": [17, 12, 0, -55, -117], "the_same_at_the_conduction_band_meV": [28, 20, 0, -146, -295], "mean_distance_from_As_to_its_3_nearest_Zn_Å": [2.423, 2.427, 2.431, 2.436, 2.441]}, "charge_0": {"change_in_formation_energy_meV": [-39, -8, 0, -17, -58], "mean_distance_from_As_to_its_4_nearest_Zn_Å": [2.452, 2.461, 2.485, 2.487, 2.476]}, "charge_-1": {"change_in_formation_energy_meV": [-56, -26, 0, -54, -103], "mean_distance_from_As_to_its_4_nearest_Zn_Å": [2.363, 2.368, 2.373, 2.379, 2.384]}, "(+1/0)_above_the_valence_band_eV": [0.272, 0.307, 0.328, 0.365, 0.387], "(0/-1)_above_the_valence_band_eV": [0.564, 0.564, 0.582, 0.546, 0.538]}, "uniaxial_stress_along_[1 1 0]_unless_another_is_named": {"strain_%": [-1.0, 0.0, 1.0], "stress_GPa": [-0.81, 0.0, 0.78], "volume_change_per_unit_strain": 0.43, "band_gap_eV": [2.31, 2.338, 2.292], "rise_of_the_valence_top_beyond_its_mean_slope_meV": [45, 0, 26], "what_spin–orbit_coupling_would_add_to_that_rise_meV": [-20, 0, -5], "charge_+1": {"direction": ["[0 1 1]", null, "[1 1 0]"], "change_in_formation_energy_meV": [4, 0, -31], "the_same_at_the_conduction_band_meV": [-23, 0, -77], "mean_distance_from_As_to_its_3_nearest_Zn_Å": [2.431, 2.431, 2.431]}, "charge_0": {"direction": ["[1 -1 0]", null, "[1 1 0]"], "change_in_formation_energy_meV": [-22, 0, -16], "mean_distance_from_As_to_its_4_nearest_Zn_Å": [2.464, 2.485, 2.488]}, "charge_-1": {"change_in_formation_energy_meV": [-44, 0, -26], "mean_distance_from_As_to_its_4_nearest_Zn_Å": [2.37, 2.373, 2.377]}, "(+1/0)_above_the_valence_band_eV": [0.301, 0.328, 0.342], "(0/-1)_above_the_valence_band_eV": [0.56, 0.582, 0.572]}}, "run_times": ["r²SCAN relaxation and search for lower states of the perfect supercell, in the DFT code (256 atoms): 343 s on 32 vCPUs (Intel Xeon).", "r²SCAN relaxation, in the DFT code (256 atoms): 754 s on 16 vCPUs (Intel Xeon Platinum 8488C).", "r²SCAN relaxation, in the DFT code (256 atoms): 1,962 s on 32 vCPUs (AMD EPYC 9755).", "HSE06 relaxation and search for lower states of the perfect supercell, in the DFT code (256 atoms): 89 s on one H100.", "HSE06 relaxation, in the DFT code, 2 runs (256 atoms): 28 to 99 s each on one H100.", "HSE06 relaxation and search for lower states, in the DFT code, 3 runs (256 atoms): 107 to 117 s each on one H100.", "HSE06 relaxations and searches for lower states under strain of the perfect supercell, in the DFT code, 6 runs (256 atoms): 170 to 339 s each on one H100.", "HSE06 relaxations and searches for lower states under strain, in the DFT code, 3 runs (256 atoms): 881 to 1,026 s each on one H100.", "DD-r²SCAN relaxation and search for lower states of the perfect supercell, in the DFT code (256 atoms): 132 s on one H100.", "DD-r²SCAN relaxation and search for lower states, in the DFT code, 3 runs (256 atoms): 153 to 168 s each on one H100.", "r²SCAN relaxation and search for lower states, in the DFT code, 3 runs (256 atoms): 508 to 1,120 s each on 32 vCPUs (AMD EPYC 9755, Intel Xeon 6975P-C)."]}